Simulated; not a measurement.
{"series": "Defects on a site of Si in 4H-SiC, at the charge -2", "what_changes": "the guest", "about": "These values are gathered from the members' own records, and the series may have further members that aren't given here. A pair of members is compared in the methods that have both. The methods disagree on it if two put it in opposite orders, each by more than any stated margin, and it's otherwise too close to tell if one is within that margin. Signs are counted likewise. A percentage is null where the mean size is within the margin. Agreement between methods doesn't show that they're right.", "quantities": [{"quantity": "the relaxation volume with the Fermi level tied to the valence band's edge, in Å³", "methods_and_checks": ["Plane-wave PAW DFT, from supercells' stresses, with each method on its own lattice. Against measurements, and as a share of their mean size, HSE06 missed the volumes of 12 dopants in Si, Ge, GaAs and diamond by 20% on average, the pressure shifts of 16 levels in Si, Ge, GaAs and InP by 19%, and the traceless dipoles of 6 defects in Si and diamond by 26%, with every clear sign right. Most of those levels' shifts are largely the band's own. No other host was checked, and so no oxide or nitride."], "members": [{"member": "Be on a site of Si", "HSE06": -0.5, "DD-r²SCAN": -0.3, "r²SCAN": -0.6}, {"member": "Ca on a site of Si", "HSE06": 15.0, "DD-r²SCAN": 15.1, "r²SCAN": 15.0}, {"member": "Cd on a site of Si", "HSE06": 11.7, "DD-r²SCAN": 11.8, "r²SCAN": 11.7}, {"member": "Co on a site of Si", "HSE06": 5.4, "DD-r²SCAN": 5.4, "r²SCAN": 4.5, "HSEsol": 4.9}, {"member": "Cu on a site of Si", "HSE06": 4.9, "DD-r²SCAN": 4.8, "r²SCAN": 4.4}, {"member": "Hg on a site of Si", "HSE06": 12.1, "DD-r²SCAN": 12.4, "r²SCAN": 12.3}, {"member": "Mg on a site of Si", "HSE06": 8.1, "DD-r²SCAN": 8.1, "r²SCAN": 8.0}, {"member": "Ni on a site of Si", "HSE06": 4.9, "DD-r²SCAN": 5.0, "r²SCAN": 4.1}, {"member": "Zn on a site of Si", "HSE06": 5.9, "DD-r²SCAN": 5.8, "r²SCAN": 5.5}, {"member": "a vacancy of Si", "HSE06": 3.6, "DD-r²SCAN": 3.6, "r²SCAN": 3.5}], "agreement": {"margin": 0.7, "all methods": {"on_each_member's_sign": {"agree": 9, "disagree": 0, "too_close_to_tell": 1}, "on_each_pair's_order": {"agree": 39, "disagree": 0, "too_close_to_tell": 6}}, "DD-r²SCAN against HSE06": {"on_each_member's_sign": {"agree": 9, "disagree": 0, "too_close_to_tell": 1}, "on_each_pair's_order": {"agree": 40, "disagree": 0, "too_close_to_tell": 5}, "mean_difference": 0.06, "mean_absolute_difference_as_percent_of_the_mean_size": 1.4, "mean_absolute_difference_in_changes_between_members_as_percent_of_their_mean_size": 2.7}, "r²SCAN against HSE06": {"on_each_member's_sign": {"agree": 9, "disagree": 0, "too_close_to_tell": 1}, "on_each_pair's_order": {"agree": 39, "disagree": 0, "too_close_to_tell": 6}, "mean_difference": -0.27, "mean_absolute_difference_as_percent_of_the_mean_size": 4.3, "mean_absolute_difference_in_changes_between_members_as_percent_of_their_mean_size": 7.8}}}]}